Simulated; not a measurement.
{"film": "amorphous InGaZnO₄", "defect": "one added Cl", "series": "Added Cl atoms in amorphous InGaZnO₄, from site to site", "method": "Plane-wave PAW DFT in our DFT code, at the one k-point (¼, ¼, ¼) and at the film's own fixed lattice. r²SCAN found the structures, with the middle of a smooth cutoff at 330 eV in the searches and then at 540 eV. HSE06, DD-PBE0 and HISS are single points at those structures, at 510 eV. DD-PBE0 has 1/ε∞ = 0.276 of exact exchange, by the film's calculated ε∞, and HISS is a double range-separated hybrid. An even number of electrons was relaxed without spin, and then tested for a lower magnetic state in r²SCAN, but not in the hybrids. \"HSE06, relaxed\" is no single point, but has each structure converged again in HSE06. At each charge DFT relaxed starting structures about the site. Where a first round of those gave a form of the wanted sort, with an even number of electrons, a learned potential proposed more. The lowest form of that sort was taken, which needn't be the lowest in the cell. Where hops were searched, it then settled, step by step, into any lower minimum that it reaches with its charge kept, either over less than 0.2 eV or, if that minimum is no hop away, by a way no higher than its lowest hop. The film wasn't annealed about it. Only the ion Cl⁻ was searched, between the film's atoms or in the place of an O that it pushes out. The first starts lay within about 3.5 Å of the chosen O, and were followed wherever they relaxed to. A hop moves the defect by over 1.5 Å, or changes which anions are bonded to each other. It keeps its charge all the way, and in r²SCAN has a barrier back of at least 0.15 eV. Ways on which the charge leaves for a band weren't aimed at, and don't count. A move of under 2.5 Å counts only if the ion both loses a metal and gains one. Changing places with an O was hardly searched. A hop may only cross the void that it's in, and leaving that can take several times as much, so the lowest doesn't show how mobile it is. A hop's barrier is r²SCAN's highest saddle over the start, with no zero-point energy or correction for images. Where it has several, those within 0.1 eV of that one were tested too, and some lower ones, as where its prefactor is large. Its rate adds the waiting time over any of them that lengthens the wait by a quarter or more in some method. An untested one may still be the slowest. A rate is along that one way, and counts no time in any minimum but the start. A hop's end may fall further. A single hop may be undone, so these aren't the activation energies of diffusion. Climbing-image nudged elastic bands (NEBs) ran towards the likeliest neighbouring minima. A saddle was sought at each hump, and any that converged was relaxed down both sides, until saddles, or NEBs with no hump, joined the two ends, or a few rounds had run. The lowest hops found are given, with each sort of end in turn. Rates are from harmonic transition-state theory with quantum modes and no thermal expansion, times Skodje and Truhlar's tunnelling factor for a parabolic barrier. A prefactor is one saddle's rate divided by exp(−barrier/kT), so it includes the zero-point energy, which the barrier leaves out. Every method's rate has r²SCAN's prefactor, in which any other mode within 15 cm⁻¹ of zero counts as 15. The modes are the whole cell's, at the lower cutoff. Structures and charges are r²SCAN's. A way that was still unjoined after a few rounds of NEBs was dropped, unless those put it under every joined hop, in which case more were run. In, Ga and Zn count as bonded to O, F or N within 2.65, 2.35 and 2.5 Å, and to Cl within 0.35 more. Two anions are bonded within 2.1 Å, or 2.3 with Cl. A metal's count of O leaves out an added O₂. Its bond to O is broken or made if it passes that length by 0.15 Å on both sides.", "film's_making": "The film is modelled by 8 cubic, periodic and stoichiometric cells of 168 atoms, with no surface and no hydrogen of their own. A learned potential cooled each from a melt, at 10 K/ps from 1,900 to 700 K, at no pressure. r²SCAN relaxed the cells to zero pressure, though a cube keeps a shear stress of about 1 GPa, and aged them: it put a vacancy (neutral, and +2) or a proton at each O, or a hydride beside each metal atom, relaxed, undid that and relaxed again, and kept any form that was over 0.04 eV lower with no O–O or metal–metal bond. A wider search can still find lower ones. A sputtered or ALD film isn't made so, and its structure may differ.", "known_errors": "At 14 sites of seven such defects in two compositions, r²SCAN's search was repeated with about twice the starts and paths. Two, of F and Cl in an O's place, found lower starts and hadn't ended. Of the others' 14 lowest barriers, eight stayed within 0.05 eV, and six fell, by 3 to 23%, so a lower hop is often missed. Converged again in cells four times as large, in r²SCAN at the lower cutoff, 13 barriers moved by 0.06 eV (root mean square; 4% of their mean), and one of them by about 20%. Another, which moves 26 atoms, didn't converge there. At the same structures, 94 r²SCAN barriers, none of them O₂'s, differed in VASP by 0.05 eV (root mean square; 4% of their mean), and the oxide ion's by 9%. Against the RPA at the same structures, 131 barriers of F, Cl, N₂ and the oxide ion differed by 8% in r²SCAN, 4% in HSE06, 5% in DD-PBE0 and 14% in HISS (root mean squares, over their mean of 1.3 eV). These defects' prefactors weren't tested, and nor was the harmonic approximation.", "lab_check": "We know of no measured barrier or rate that is surely this defect's, so these values are unchecked.", "cell": {"atoms": "In24 Ga24 Zn24 O96", "side_Å": 12.84, "film's_density_g/cm³": 5.84}, "site": "cell 5, site 92, an O that was chosen at random, apart from its cell's others", "charges": [{"charge": "−1", "start": {"it_is": "a chloride ion", "its_anions": [{"atom": "Cl", "its_metals_(and_how_many_O_each_has)": "In at 2.64 Å (5 O), Zn at 2.64 Å (4 O)", "Bader_charge_e": -0.68}]}, "search": "21 relaxations at neighbouring places, 32 NEBs and 13 saddles, some of which may be the same", "hops": [{"hop": "Cl moves to another place", "its_move_Å": 3.78, "its_metals": {"kept": "none", "lost": "InZn", "gained": "GaZn2"}, "saddles_on_the_way": 1, "film's_change": {"furthest_move": "Cl by 3.78 Å", "move_over_0.5_Å": "1 Cl, 2 O, 2 Zn and 1 Ga", "bonds_broken": "3 Zn–O", "bonds_made": "1 Zn–O"}, "saddle": {"its_unstable_mode_moves_most": "Cl", "its_anions": [{"atom": "Cl", "its_metals_(and_how_many_O_each_has)": "Zn at 2.28 Å (3 O), Zn at 2.47 Å (4 O), In at 2.72 Å (5 O)", "Bader_charge_e": -0.66}], "atoms_within_3.5_Å_of_the_moving_Cl_xyz": "Cl 0.00 0.00 0.00; Zn -1.60 -1.35 -0.89; Zn 2.23 -0.52 0.91; Ga 1.18 2.21 -1.03; O 2.36 1.34 0.05; In -2.00 1.76 0.57; O -1.98 -1.89 0.93; O -0.19 2.89 0.02; O -2.76 0.35 -0.93; O 1.33 -2.41 1.54; O 0.63 -2.86 -1.26; Zn 1.93 -1.46 -2.17; O 2.94 -1.72 -0.46", "imaginary_wavenumber_cm⁻¹": 62}, "end": {"it_is": "a chloride ion", "its_anions": [{"atom": "Cl", "its_metals_(and_how_many_O_each_has)": "Ga at 2.27 Å (4 O), Zn at 2.34 Å (3 O), Zn at 2.36 Å (5 O)", "Bader_charge_e": -0.63}]}, "end_over_the_start_eV": {"r²SCAN": 2.29, "HSE06": 2.23, "DD-PBE0": 2.21, "HISS": 2.11, "HSE06, relaxed": 2.23}, "barrier_eV": {"r²SCAN": 2.86, "HSE06": 2.83, "DD-PBE0": 2.81, "HISS": 2.7, "HSE06, relaxed": 2.85}, "barrier's_range_across_methods": {"eV": 0.16, "percent_of_their_mean": 6}, "zero-point_change_eV": 0.1, "rates": {"100 °C": {"prefactor_THz": 0.066, "log10_of_the_rate_per_second": {"r²SCAN": -27.8, "HSE06": -27.5, "DD-PBE0": -27.1, "HISS": -25.6, "HSE06, relaxed": -27.6}, "range_in_decades": 2.2}, "250 °C": {"prefactor_THz": 0.11, "log10_of_the_rate_per_second": {"r²SCAN": -16.5, "HSE06": -16.3, "DD-PBE0": -16.0, "HISS": -14.9, "HSE06, relaxed": -16.4}, "range_in_decades": 1.6}, "400 °C": {"prefactor_THz": 0.13, "log10_of_the_rate_per_second": {"r²SCAN": -10.3, "HSE06": -10.1, "DD-PBE0": -9.9, "HISS": -9.1, "HSE06, relaxed": -10.2}, "range_in_decades": 1.2}}}, {"hop": "Cl moves to another place", "its_move_Å": 1.57, "its_metals": {"kept": "In", "lost": "Zn", "gained": "InZn"}, "saddles_on_the_way": 2, "film's_change": {"furthest_move": "O by 2.69 Å", "move_over_0.5_Å": "6 O, 1 Cl, 2 Ga, 2 Zn and 1 In", "bonds_broken": "4 In–O and 2 Zn–O", "bonds_made": "1 In–O, 2 Ga–O and 2 Zn–O"}, "saddle": {"its_unstable_mode_moves_most": "O", "its_anions": [{"atom": "Cl", "its_metals_(and_how_many_O_each_has)": "Zn at 2.38 Å (4 O), Ga at 2.40 Å (4 O), In at 2.75 Å (5 O)", "Bader_charge_e": -0.64}], "moving_O's_metals": "Ga at 1.84 Å (4 O), In at 1.97 Å (5 O), In at 2.10 Å (6 O)", "atoms_within_3.5_Å_of_the_moving_O_xyz": "O 0.00 0.00 0.00; Ga -0.05 -1.84 -0.02; In 1.09 1.40 0.85; In -0.29 0.64 -1.98; O 0.99 -1.73 -1.66; O 0.02 2.55 -0.84; O -1.57 -1.98 1.06; O -2.32 -0.12 -1.47; O 1.39 -2.35 1.14; Zn 2.52 -1.70 -0.47; Zn -3.02 -1.30 0.00; O 2.58 0.53 2.03; O 2.67 2.10 -0.43; O -2.42 2.09 1.38", "imaginary_wavenumber_cm⁻¹": 66}, "end": {"it_is": "a chloride ion", "its_anions": [{"atom": "Cl", "its_metals_(and_how_many_O_each_has)": "Zn at 2.25 Å (3 O), In at 2.77 Å (5 O), In at 2.79 Å (5 O)", "Bader_charge_e": -0.65}]}, "end_over_the_start_eV": {"r²SCAN": 2.49, "HSE06": 2.49, "DD-PBE0": 2.5, "HISS": 2.55, "HSE06, relaxed": 2.47}, "barrier_eV": {"r²SCAN": 2.9, "HSE06": 2.88, "DD-PBE0": 2.91, "HISS": 3.05, "HSE06, relaxed": 2.87}, "barrier's_range_across_methods": {"eV": 0.17, "percent_of_their_mean": 6}, "zero-point_change_eV": -0.03, "rates": {"100 °C": {"prefactor_THz": 28.0, "log10_of_the_rate_per_second": {"r²SCAN": -25.8, "HSE06": -25.4, "DD-PBE0": -25.8, "HISS": -27.7, "HSE06, relaxed": -25.4}, "range_in_decades": 2.3}, "250 °C": {"prefactor_THz": 26.0, "log10_of_the_rate_per_second": {"r²SCAN": -14.5, "HSE06": -14.3, "DD-PBE0": -14.6, "HISS": -15.9, "HSE06, relaxed": -14.3}, "range_in_decades": 1.7}, "400 °C": {"prefactor_THz": 26.0, "log10_of_the_rate_per_second": {"r²SCAN": -8.3, "HSE06": -8.1, "DD-PBE0": -8.4, "HISS": -9.4, "HSE06, relaxed": -8.1}, "range_in_decades": 1.3}}}], "barriers_of_the_other_hops_that_were_found,_in_r²SCAN_at_the_lower_cutoff_eV": [2.92]}], "note_on_the_runs": "A run of rough relaxations has up to four, with the time of all and the steps of the longest.", "run_times": ["rough r²SCAN relaxations of a search, in our DFT code, 6 runs (169 atoms): 318 to 1,795 s each on 4 vCPUs (AMD EPYC, Intel Xeon).", "rough r²SCAN bands, with their saddles and descents, in our DFT code, 32 runs (169 atoms): 616 to 6,646 s each on 4 vCPUs (AMD EPYC, AMD EPYC 9755, Intel Xeon).", "r²SCAN saddle search and single point, in our DFT code, 2 runs (169 atoms): 506 to 736 s each on 8 vCPUs (Intel Xeon).", "single points in HSE06, DD-PBE0, HISS, with the search for lower states, in our DFT code, 4 runs (169 atoms): 39 to 54 s each on one H100.", "HSE06 saddle search and single point, in our DFT code, 2 runs (169 atoms): 30 to 38 s each on one H100.", "r²SCAN relaxation and single point, in our DFT code, 2 runs (169 atoms): 422 to 455 s each on 8 vCPUs (Intel Xeon).", "HSE06 relaxation and single point, in our DFT code, 2 runs (169 atoms): 23 to 25 s each on one H100.", "the whole cell's rough r²SCAN force constants, by finite differences, in our DFT code, 3 runs (169 atoms): 182 to 220 s each on one H100."]}